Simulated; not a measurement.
{"formula": "AgOs2F12", "space_group": "P-1", "property": "Bader charges", "method": {"name": "r²SCAN+rVV10, with Bader's analysis of the density", "program": "our DFT code", "known_error": "In our tests on over 100 crystals, our DFT code's and VASP's mean charges of an element differed by 0.01 e in the median, and by about 0.3 e at most, in perchlorates, where our DFT code's match a calculation with all the electrons."}, "notes": ["Sites are numbered by element in the order of the structure's list, and are given only where an element's atoms differ by 0.05 e or more.", "A Bader charge is not an oxidation state: in a salt it's usually smaller, and in an alloy it also counts how the atoms share the space.", "Our own script averages the atoms' charges, and gives any maximum of the density on a bond between two like atoms of a non-metal or metalloid to those atoms.", "Electrons between the atoms, as in an electride, count as an atom's unless the density has a maximum there.", "The values leave out spin–orbit coupling.", "The remaining notes are on the crystal's structure and ground state.", "Without a U, r²SCAN+rVV10 can turn an insulating oxide or halide with moments into a metal.", "The magnetic orders were compared without spin–orbit coupling, which is strong on Os, and can change which is lowest.", "r²SCAN+rVV10 can give a metal moments that are too large, or that the real one lacks, and can choose the wrong order."], "caution": "The crystal's structure or ground state is in some doubt; see the notes after the results.", "structure": {"cell": {"a": 4.98, "b": 5.443, "c": 8.67, "alpha": 75.9, "beta": 89.96, "gamma": 65.58}, "sites": [["Ag", "1a", 0, 0, 0], ["Os", "2i", 0.2499, 0.5209, 0.7335], ["F", "2i", 0.1542, 0.2598, 0.2816], ["F", "2i", 0.1961, 0.2878, 0.6267], ["F", "2i", 0.2283, 0.2862, 0.9333], ["F", "2i", 0.2909, 0.7506, 0.5497], ["F", "2i", 0.3173, 0.7422, 0.8556], ["F", "2i", 0.3358, 0.7028, 0.2359]], "relaxed_in": "r²SCAN+rVV10", "starting_structure": "a guess, made by putting other elements into another crystal's structure, and relaxing or resizing it with learned potentials"}, "values": {"mean_charges_e": {"Ag": 1.1, "Os": 2.83, "F": -0.56}, "charges_of_unlike_sites_e": {"F1": -0.54, "F2": -0.52, "F3": -0.61, "F4": -0.51, "F5": -0.6, "F6": -0.6}, "mean_basin_volumes_Å3": {"Ag": 16.6, "Os": 10.1, "F": 14.1}}, "ground_state": {"method": "r²SCAN+rVV10", "program": "our DFT code", "energy_above_hull_meV_per_atom": 0, "magnetic_order": "ferrimagnetic", "kind_of_order_is_decided_in_this_method": false}, "notes_on_the_results": {"notes": ["The remaining notes are on the crystal's structure and ground state.", "The magnetic order is undecided, since the lowest states are too close to rank with confidence.", "The gap depends on the order: in r²SCAN+rVV10 and on the same k-points, another state, with opposed spins and no net moment, has a gap of 0.20 eV.", "The ground state's Fermi level lies about 0.2 eV below a gap of about 1.4 eV, with 1 hole between them for every 15 atoms."]}, "run_times": {"this_property": ["Our DFT code, r²SCAN+rVV10 single point with Bader charges (15 atoms, 600 k-points, spin-polarised): 3.1 min on 16 vCPUs (Intel Xeon)."]}}